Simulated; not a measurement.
{"formula": "Hf2IrZn", "space_group": "P2_1/m", "property": "Bader charges", "method": {"name": "r²SCAN, with Bader's analysis of the density", "program": "our DFT code", "known_error": "In our tests on over 100 crystals, our DFT code's and VASP's mean charges of an element differed by 0.01 e in the median, and by about 0.3 e at most, in perchlorates, where our DFT code's match a calculation with all the electrons."}, "notes": ["Sites are numbered by element in the order of the structure's list, and are given only where an element's atoms differ by 0.05 e or more.", "A Bader charge is not an oxidation state: in a salt it's usually smaller, and in an alloy it also counts how the atoms share the space.", "Our own script averages the atoms' charges, and gives any maximum of the density on a bond between two like atoms of a non-metal or metalloid to those atoms.", "Electrons between the atoms, as in an electride, count as an atom's unless the density has a maximum there.", "The values leave out spin–orbit coupling."], "values": {"mean_charges_e": {"Hf": 1.59, "Ir": -2.42, "Zn": -0.75}, "charges_of_unlike_sites_e": {"Hf1": 1.61, "Hf2": 1.56}, "mean_basin_volumes_Å3": {"Hf": 14.4, "Ir": 26.1, "Zn": 17.9}}, "structure": {"cell": {"a": 5.543, "b": 4.335, "c": 6.661, "beta": 114.58}, "sites": [["Hf", "2e", 0.1927, 0.25, 0.4186], ["Hf", "2e", 0.2374, 0.25, 0.9076], ["Ir", "2e", 0.6534, 0.25, 0.2977], ["Zn", "2e", 0.6854, 0.25, 0.7965]], "relaxed_in": "r²SCAN", "starting_structure": "a guess, made by putting other elements into another crystal's structure, and relaxing or resizing it with learned potentials"}, "ground_state": {"method": "r²SCAN", "program": "our DFT code", "energy_above_hull_meV_per_atom": 0, "magnetic_order": "none"}, "run_times": {"this_property": ["Our DFT code, r²SCAN single point with Bader charges (8 atoms, 576 k-points): 21 s on 16 vCPUs (AMD EPYC)."]}}